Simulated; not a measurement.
{"property": "how strain changes a point defect's energies", "host": "rock-salt MgO", "formula": "MgO", "defect": "B on a site of Mg paired with Li on a site of Mg", "symbol": "B_Mg–Li_Mg", "method": "Plane-wave PAW DFT, in a supercell of 160 sites with one k-point away from Γ, Gaussian smearing of 0.01 eV and no symmetry, at 0 K and without vibrations, dispersion or spin–orbit coupling. Each charge starts from its own lowest site, structure and spin, which a search of many sites, rebonded shapes and random moves had found in r²SCAN and HSE06, without strain and with an older build. HSE06 relaxed the atoms to 0.005 eV/Å without strain, and to 0.01 at each strain of the series. DD-r²SCAN, r²SCAN and HSEsol each moved the atoms again, without strain. Each method has its own lattice and elastic constants, and its cutoff's middle is 510 eV in HSE06, 570 eV in DD-r²SCAN, 570 eV in r²SCAN and 570 eV in HSEsol. DD-r²SCAN is a dielectric-dependent global hybrid on r²SCAN, whose 33.3% of exact exchange is the inverse of r²SCAN's optical permittivity. G₀W₀ gives only the slope of the host's gap, on r²SCAN's orbitals and lattice and among 6×6×6 k-points. Each relaxed cell was searched for lower electronic states, with an open shell's net spin held. A strained one starts from the unstrained structure and magnetic order, so another form may come lower under strain. Dipoles come from the stress less the perfect supercell's, averaged over the defect's own symmetry. Charged formation energies have Kumagai and Oba's correction, with r²SCAN's static permittivity and its slope in the strain. Their dipoles take the band edge's own slope, in place of the program's estimated offset.", "known_error": "Against measurements, and as a share of their mean size, HSE06 missed the volumes of 12 dopants in Si, Ge, GaAs and diamond by 20% on average, the pressure shifts of 16 levels in Si, Ge, GaAs and InP by 19%, and the traceless dipoles of 6 defects in Si and diamond by 26%, with every clear sign right. Most of those levels' shifts are largely the band's own. No other host was checked, and so no oxide or nitride.", "definitions": "Strain and stress are positive in tension. The conventional cell's a lies along x and its b in the plane of x and y, and tensors are listed as xx, yy, zz, yz, xz and xy. The elastic dipole is minus the formation energy's slope in the strain, with the atoms' chemical potentials fixed. The relaxation volume is that energy's slope in the pressure, where 1 Å³ is 6.24 meV/GPa. It's the crystal's change of volume at a fixed number of sites. An atom's listed neighbours are only its nearest, and may leave out bonds that are over about a tenth longer. A charged defect's values depend on where its electrons go, and have the Fermi level tied to the valence band's top unless they name the conduction band. Where a strain splits either edge, dipoles and slopes take its mean, while the series takes the highest valence state and the lowest conduction one. Under biaxial strain the crystal is a film on the named plane with a free face, and under uniaxial stress a bar along the named direction with free sides, both by linear elasticity. Slopes are for the printed orientation under each equivalent plane or direction. The series takes at each sign the one that lowers the energy most, as if the defect could turn. Each charge is oriented and turned by itself, so the difference of two charges' printed slopes needn't be a level's.", "notes": ["All the methods share a supercell and k-point that needn't have the host's symmetry. Where an unpaired electron has nearly equal orbitals to choose from, that can pick one or turn the dipole.", "r²SCAN has no value for the charge +1, since its spin was shared out differently."], "host_crystal": {"space_group": "Fm-3m", "a_b_c_Å": {"HSE06": [4.202, 4.202, 4.202], "DD-r²SCAN": [4.166, 4.166, 4.166], "r²SCAN": [4.204, 4.204, 4.204], "HSEsol": [4.175, 4.175, 4.175]}, "volume_per_atom_Å3": {"HSE06": 9.27, "DD-r²SCAN": 9.04, "r²SCAN": 9.29, "HSEsol": 9.1}, "bulk_modulus_GPa": {"HSE06": 167, "DD-r²SCAN": 181, "r²SCAN": 167, "HSEsol": 173}, "elastic_constants_in_HSE06_GPa": {"C11": 306, "C12": 97, "C44": 155}, "band_gap_eV": {"HSE06": 6.55, "DD-r²SCAN": 8.94, "r²SCAN": 5.69, "HSEsol": 6.69}, "gap_under_pressure_meV_per_GPa": {"HSE06": 64.5, "DD-r²SCAN": 64.7, "r²SCAN": 61.2, "HSEsol": 63.3, "G₀W₀": 73.0}, "dipole_to_add_per_unit_charge_for_the_conduction_band_in_HSE06_eV": [10.8, 10.8, 10.8, 0.0, 0.0, 0.0]}, "states": [{"charge": 1, "net_spin_μB": 1, "structure_in_HSE06": {"point_group_within_0.04_Å": "m", "in_words": "One B lies between the sites, with 3 O at 1.39 to 1.42 Å. One Li has 6 O at 1.99 to 2.26 Å and 5 Mg at 2.73 to 2.87 Å, and lies 0.23 Å from a site of Mg, which in the perfect crystal has 6 neighbours at a mean 2.10 Å. A site of Mg, which in the perfect crystal has 6 neighbours at a mean 2.10 Å, is empty, with 3 O at 1.77 to 1.78 Å and 3 O at 2.14 to 2.24 Å from its middle. The host's other largest moves are O by 0.37 Å, O by 0.34 Å and O by 0.33 Å. The largest moments, in μB, are 0.71 on O.", "nearest_atoms_Å": ["B -0.37 0.37 0.36", "Li 1.31 -1.31 -0.20", "O -0.89 -0.83 -0.12", "O 0.82 0.89 -0.12", "O -0.83 0.83 1.61", "O 1.14 -3.29 -0.16", "O 3.29 -1.14 -0.16", "O 1.14 -1.15 -2.30", "O -0.97 0.97 -2.30", "O 1.14 -1.15 2.00", "O -3.18 0.96 -0.18", "O -0.95 3.19 -0.18", "Mg 3.25 -3.24 -0.16", "Mg 1.16 -3.24 -2.24", "Mg 3.23 -1.16 -2.24", "Mg 1.17 -3.24 1.92", "Mg 3.24 -1.17 1.92"]}, "Bader_charges_and_volumes_in_HSE06": "B +2.39 e and 1.5 Å³; Li +0.89 e and 2.8 Å³; the perfect host's Mg +1.74 e and 4.5 Å³; the perfect host's O -1.74 e and 14.1 Å³", "elastic_dipole_eV": {"HSE06": [1.8, 1.8, 2.2, -2.5, 2.5, -2.9], "DD-r²SCAN": [1.9, 1.9, 2.2, -2.4, 2.4, -3.0], "HSEsol": [1.2, 1.2, 1.6, -2.6, 2.6, -2.8]}, "relaxation_volume_Å3": {"HSE06": 1.8, "DD-r²SCAN": 1.8, "HSEsol": 1.3}, "relaxation_volume_with_the_Fermi_level_at_the_conduction_band_Å3": {"HSE06": 12.2, "DD-r²SCAN": 12.2, "HSEsol": 11.4}, "slopes_of_the_formation_energy": {"meV_per_%_of_biaxial_strain": {"(0 0 1)": {"HSE06": -22, "DD-r²SCAN": -26, "HSEsol": -15}, "(0 1 0), (1 0 0)": {"HSE06": -28, "DD-r²SCAN": -29, "HSEsol": -21}}, "meV_per_%_of_strain_under_uniaxial_stress": {"[1 1 0]": {"HSE06": 20, "DD-r²SCAN": 20, "HSEsol": 23}, "[1 -1 0]": {"HSE06": -41, "DD-r²SCAN": -44, "HSEsol": -36}, "[1 0 -1], [0 1 1]": {"HSE06": 13, "DD-r²SCAN": 12, "HSEsol": 18}, "[1 0 1], [0 1 -1]": {"HSE06": -40, "DD-r²SCAN": -40, "HSEsol": -38}}}}, {"charge": 0, "net_spin_μB": 0, "structure_in_HSE06": {"point_group_within_0.1_Å": "m", "in_words": "One B lies between the sites, with 3 O at 1.39 to 1.42 Å. One Li has 6 O at 1.99 to 2.24 Å and 5 Mg at 2.74 to 2.88 Å, and lies 0.22 Å from a site of Mg, which in the perfect crystal has 6 neighbours at a mean 2.10 Å. A site of Mg, which in the perfect crystal has 6 neighbours at a mean 2.10 Å, is empty, with 3 O at 1.77 to 1.80 Å and 3 O at 2.24 to 2.25 Å from its middle. The host's other largest moves are O by 0.37 Å, O by 0.32 Å and O by 0.32 Å.", "nearest_atoms_Å": ["B -0.36 0.36 0.36", "Li 1.31 -1.31 -0.20", "O -0.88 -0.85 -0.09", "O 0.85 0.88 -0.09", "O -0.84 0.84 1.61", "O 1.15 -3.29 -0.15", "O 3.29 -1.15 -0.15", "O 1.15 -1.16 -2.30", "O 1.15 -1.15 2.02", "O -0.95 0.95 -2.39", "O -3.19 0.95 -0.16", "O -0.95 3.19 -0.16", "Mg 3.25 -3.25 -0.15", "Mg 3.22 -1.16 -2.24", "Mg 1.16 -3.23 -2.24", "Mg 1.17 -3.24 1.93", "Mg 3.24 -1.18 1.93"]}, "Bader_charges_and_volumes_in_HSE06": "B +2.40 e and 1.6 Å³; Li +0.89 e and 2.8 Å³", "elastic_dipole_eV": {"HSE06": [0.0, 0.0, 2.2, -2.3, 2.3, -2.9], "DD-r²SCAN": [-0.4, -0.4, 1.9, -2.4, 2.4, -3.0], "r²SCAN": [-0.3, -0.3, 1.9, -2.3, 2.3, -2.9], "HSEsol": [-0.5, -0.5, 1.7, -2.2, 2.2, -2.8]}, "relaxation_volume_Å3": {"HSE06": 0.7, "DD-r²SCAN": 0.3, "r²SCAN": 0.4, "HSEsol": 0.2}, "slopes_of_the_formation_energy": {"meV_per_%_of_biaxial_strain": {"(0 0 1)": {"HSE06": 15, "DD-r²SCAN": 20, "r²SCAN": 18, "HSEsol": 20}, "(0 1 0), (1 0 0)": {"HSE06": -22, "DD-r²SCAN": -17, "r²SCAN": -17, "HSEsol": -15}}, "meV_per_%_of_strain_under_uniaxial_stress": {"[1 1 0]": {"HSE06": 37, "DD-r²SCAN": 41, "r²SCAN": 39, "HSEsol": 39}, "[1 -1 0]": {"HSE06": -23, "DD-r²SCAN": -23, "r²SCAN": -22, "HSEsol": -21}, "[1 0 -1], [0 1 1]": {"HSE06": 13, "DD-r²SCAN": 17, "r²SCAN": 16, "HSEsol": 17}, "[1 0 1], [0 1 -1]": {"HSE06": -34, "DD-r²SCAN": -33, "r²SCAN": -32, "HSEsol": -31}}}}, {"charge": -1, "net_spin_μB": 1, "structure_in_HSE06": {"point_group_within_0.04_Å": "m", "in_words": "One B has 3 O at 1.51 to 1.58 Å, and lies 0.73 Å from a site of Mg, which in the perfect crystal has 6 neighbours at a mean 2.10 Å. One Li has 6 O at 2.06 to 2.18 Å and 7 Mg at 2.82 to 2.94 Å, and lies on a site of Mg, which in the perfect crystal has 6 neighbours at a mean 2.10 Å. The largest moments, in μB, are 0.52 on B.", "nearest_atoms_Å": ["Li 0.88 0.88 0.18", "B -0.88 -0.88 -0.18", "O -1.23 0.57 0.09", "O 0.57 -1.23 0.09", "O -1.20 -1.21 -1.69", "O 0.79 2.93 0.19", "O 2.93 0.79 0.19", "O 0.78 0.78 2.35", "O 0.81 0.81 -2.00", "Mg 2.87 2.87 0.20", "Mg 0.79 2.85 2.27", "Mg 0.81 2.88 -1.89", "Mg 2.85 0.79 2.27", "Mg 2.87 0.81 -1.89", "Mg -1.27 2.90 0.18", "Mg 2.89 -1.26 0.19"]}, "Bader_charges_and_volumes_in_HSE06": "B +1.67 e and 4.9 Å³; Li +0.89 e and 2.8 Å³", "elastic_dipole_eV": {"HSE06": [0.7, 0.7, 2.7, -3.2, -3.2, 3.8], "DD-r²SCAN": [0.4, 0.4, 2.4, -3.3, -3.3, 4.0], "r²SCAN": [0.4, 0.4, 2.4, -3.1, -3.1, 3.8], "HSEsol": [0.4, 0.4, 2.3, -3.1, -3.1, 3.7]}, "relaxation_volume_Å3": {"HSE06": 1.3, "DD-r²SCAN": 0.9, "r²SCAN": 1.0, "HSEsol": 1.0}, "relaxation_volume_with_the_Fermi_level_at_the_conduction_band_Å3": {"HSE06": -9.0, "DD-r²SCAN": -9.4, "r²SCAN": -8.8, "HSEsol": -9.2}, "slopes_of_the_formation_energy": {"meV_per_%_of_biaxial_strain": {"(0 0 1)": {"HSE06": 2, "DD-r²SCAN": 7, "r²SCAN": 7, "HSEsol": 7}, "(0 1 0), (1 0 0)": {"HSE06": -30, "DD-r²SCAN": -26, "r²SCAN": -25, "HSEsol": -25}}, "meV_per_%_of_strain_under_uniaxial_stress": {"[1 1 0]": {"HSE06": -39, "DD-r²SCAN": -39, "r²SCAN": -37, "HSEsol": -37}, "[1 -1 0]": {"HSE06": 41, "DD-r²SCAN": 45, "r²SCAN": 43, "HSEsol": 43}, "[1 0 -1], [0 1 -1]": {"HSE06": -47, "DD-r²SCAN": -47, "r²SCAN": -45, "HSEsol": -45}, "[0 1 1], [1 0 1]": {"HSE06": 19, "DD-r²SCAN": 23, "r²SCAN": 21, "HSEsol": 22}}}}], "levels": [{"transition": "(+1/0)", "above_the_valence_band_eV": {"HSE06": 0.26, "DD-r²SCAN": 1.34, "HSEsol": 0.2}, "growth_of_its_distance_from_the_valence_band_meV_per_GPa": {"HSE06": -7, "DD-r²SCAN": -9, "HSEsol": -7}, "growth_of_its_distance_from_the_conduction_band_meV_per_GPa": {"HSE06": 72, "DD-r²SCAN": 74, "HSEsol": 70}}, {"transition": "(0/-1)", "above_the_valence_band_eV": {"HSE06": 6.36, "DD-r²SCAN": 7.45, "r²SCAN": 5.41, "HSEsol": 6.39}, "growth_of_its_distance_from_the_valence_band_meV_per_GPa": {"HSE06": 4, "DD-r²SCAN": 4, "r²SCAN": 4, "HSEsol": 5}, "growth_of_its_distance_from_the_conduction_band_meV_per_GPa": {"HSE06": 60, "DD-r²SCAN": 61, "r²SCAN": 57, "HSEsol": 59}}], "agreement_of_the_methods": "Each of the defect's volumes and slopes has 3 to 4 methods. Of the 25 that aren't close to zero, they agree on every sign, and their range is a median 16% of the largest size. They agree on the order of the charges' volumes.", "series_in_HSE06": {"hydrostatic_pressure": {"volume_change_%": [-1.5, 0.0, 1.5], "pressure_GPa": [2.59, 0.0, -2.42], "band_gap_eV": [6.718, 6.554, 6.395], "charge_+1": {"change_in_formation_energy_meV": [23, 0, -34], "the_same_at_the_conduction_band_meV": [187, 0, -194], "mean_distance_from_B_to_its_3_nearest_O_Å": [1.396, 1.397, 1.398], "mean_distance_from_Li_to_its_4_nearest_O_Å": [2.062, 2.075, 2.089]}, "charge_0": {"change_in_formation_energy_meV": [6, 0, -16], "mean_distance_from_B_to_its_3_nearest_O_Å": [1.4, 1.401, 1.401], "mean_distance_from_Li_to_its_4_nearest_O_Å": [2.068, 2.082, 2.096]}, "charge_-1": {"change_in_formation_energy_meV": [15, 0, -24], "mean_distance_from_B_to_its_3_nearest_O_Å": [1.534, 1.535, 1.535], "mean_distance_from_Li_to_its_6_nearest_O_Å": [2.108, 2.121, 2.134]}, "(+1/0)_above_the_valence_band_eV": [0.245, 0.263, 0.282], "(0/-1)_above_the_valence_band_eV": [6.367, 6.358, 6.35]}, "biaxial_strain_on_(0 0 1)_unless_another_is_named": {"strain_%": [-2.0, -1.0, 0.0, 1.0, 2.0], "stress_GPa": [-7.76, -3.63, 0.0, 3.2, 6.02], "volume_change_per_unit_strain": 1.36, "band_gap_eV": [6.792, 6.671, 6.554, 6.392, 6.232], "rise_of_the_valence_top_beyond_its_mean_slope_meV": [51, 29, 0, 15, 28], "charge_+1": {"plane": ["(0 0 1)", "(0 0 1)", null, "(0 1 0)", "(0 1 0)"], "change_in_formation_energy_meV": [39, 37, 0, -27, -80], "the_same_at_the_conduction_band_meV": [277, 153, 0, -190, -402], "mean_distance_from_B_to_its_3_nearest_O_Å": [1.396, 1.397, 1.397, 1.398, 1.399], "mean_distance_from_Li_to_its_4_nearest_O_Å": [2.073, 2.074, 2.075, 2.093, 2.112]}, "charge_0": {"plane": ["(0 0 1)", "(0 0 1)", null, "(0 1 0)", "(0 1 0)"], "change_in_formation_energy_meV": [-92, -30, 0, -34, -96], "mean_distance_from_B_to_its_3_nearest_O_Å": [1.399, 1.4, 1.401, 1.401, 1.401], "mean_distance_from_Li_to_its_4_nearest_O_Å": [2.079, 2.08, 2.082, 2.1, 2.119]}, "charge_-1": {"plane": ["(0 0 1)", "(0 0 1)", null, "(0 1 0)", "(0 1 0)"], "change_in_formation_energy_meV": [-113, -46, 0, -55, -131], "mean_distance_from_B_to_its_3_nearest_O_Å": [1.532, 1.534, 1.535, 1.534, 1.533], "mean_distance_from_Li_to_its_6_nearest_O_Å": [2.099, 2.11, 2.121, 2.133, 2.146]}, "(+1/0)_above_the_valence_band_eV": [0.132, 0.197, 0.263, 0.256, 0.247], "(0/-1)_above_the_valence_band_eV": [6.337, 6.342, 6.358, 6.338, 6.323], "notes": ["At +2%, (0/-1) lies in the conduction band, so the charge -1 isn't stable in the gap there, though the supercell holds it."]}, "uniaxial_stress_along_[1 1 0]_unless_another_is_named": {"strain_%": [-1.0, 0.0, 1.0], "stress_GPa": [-3.36, 0.0, 3.15], "volume_change_per_unit_strain": 0.65, "band_gap_eV": [6.59, 6.554, 6.438], "rise_of_the_valence_top_beyond_its_mean_slope_meV": [33, 0, 45], "charge_+1": {"direction": ["[1 1 0]", null, "[1 -1 0]"], "change_in_formation_energy_meV": [7, 0, 0], "the_same_at_the_conduction_band_meV": [43, 0, -117], "mean_distance_from_B_to_its_3_nearest_O_Å": [1.396, 1.397, 1.397], "mean_distance_from_Li_to_its_4_nearest_O_Å": [2.072, 2.075, 2.074]}, "charge_0": {"direction": ["[1 1 0]", null, "[1 0 1]"], "change_in_formation_energy_meV": [-44, 0, -38], "mean_distance_from_B_to_its_3_nearest_O_Å": [1.4, 1.401, 1.401], "mean_distance_from_Li_to_its_4_nearest_O_Å": [2.079, 2.082, 2.09]}, "charge_-1": {"direction": ["[1 -1 0]", null, "[1 0 -1]"], "change_in_formation_energy_meV": [-80, 0, -97], "mean_distance_from_B_to_its_3_nearest_O_Å": [1.533, 1.535, 1.534], "mean_distance_from_Li_to_its_6_nearest_O_Å": [2.116, 2.121, 2.126]}, "(+1/0)_above_the_valence_band_eV": [0.213, 0.263, 0.225], "(0/-1)_above_the_valence_band_eV": [6.321, 6.358, 6.3]}}, "run_times": ["HSE06 relaxation and search for lower states of the perfect supercell, in the DFT code (160 atoms): 27 s on one H100.", "HSE06 relaxation and search for lower states, in the DFT code, 3 runs (160 atoms): 27 to 37 s each on one H100.", "HSE06 relaxations and searches for lower states under strain of the perfect supercell, in the DFT code (160 atoms): 40 s on one H100.", "HSE06 relaxations and searches for lower states under strain of the perfect supercell, in the DFT code, 6 runs (160 atoms): 38 to 82 s each on one H200.", "HSE06 relaxations and searches for lower states under strain, in the DFT code, 3 runs (160 atoms): 160 to 218 s each on one H100.", "DD-r²SCAN relaxation and search for lower states of the perfect supercell, in the DFT code (160 atoms): 33 s on one H200.", "DD-r²SCAN relaxation and search for lower states, in the DFT code, 3 runs (160 atoms): 34 to 51 s each on one H100.", "r²SCAN relaxation and search for lower states of the perfect supercell, in the DFT code (160 atoms): 104 s on 8 vCPUs (AMD EPYC).", "r²SCAN relaxation and search for lower states, in the DFT code, 3 runs (160 atoms): 140 to 636 s each on 8 vCPUs (AMD EPYC 9755).", "HSEsol relaxation and search for lower states of the perfect supercell, in the DFT code (160 atoms): 41 s on one H200.", "HSEsol relaxation and search for lower states, in the DFT code, 3 runs (160 atoms): 35 to 45 s each on one H100."]}